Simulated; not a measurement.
{"series": "Adsorption of InMe3 on amorphous HfO₂", "what_changes": "how the surface is ended", "about": "These values are gathered from the members' own records, and the series may have further members that aren't given here. A pair of members is compared in the methods that have both. The methods disagree on it if two put it in opposite orders, each by more than any stated margin, and it's otherwise too close to tell if one is within that margin. Signs are counted likewise. A percentage is null where the mean size is within the margin. Agreement between methods doesn't show that they're right.", "quantities": [{"quantity": "adsorption energy, in eV", "methods_and_checks": ["Plane-wave PAW DFT, with one adsorbate in a periodic slab's cell. A learned potential proposed the poses, r²SCAN+rVV10 relaxed the best, and the other functionals took its lowest structure, which they relaxed again on metals and left as it was elsewhere, so another form may be lower in them. Each value is for the lowest structure found in which the adsorbate stays whole, counted from the clean slab and the free adsorbate, and is negative for binding. A member that reacted in every start, or in effect in its lowest structure, is missing. Reactions weren't searched for and no barrier was calculated, so a member with no remark on a lower product may be only metastable too. Members can also differ in their cell, as each one's coverage shows, and unlike surfaces in their slab's thickness and in how fully they're ended."], "members": [{"member": "bare amorphous HfO₂", "note": "0.8 per nm²; C bonded to the surface's Hf at 2.44 Å, reaching below the outermost atoms; the search also met a lower product of a reaction, at -2.18 eV in r²SCAN+rVV10; its class is unchecked against measurements", "r²SCAN+rVV10": -1.87, "rev-vdW-DF2": -1.34, "RPBE-D3": -1.15, "HSE06-D3": -1.87, "ωB97M-V": -1.88}, {"member": "amorphous HfO₂ with 6.7 F per nm²", "note": "0.8 per nm²; C bonded to the surface's Hf at 2.72 Å, reaching below the outermost atoms; counted from a metastable form of the clean slab; its class is unchecked against measurements", "r²SCAN+rVV10": -1.3, "rev-vdW-DF2": -0.95, "RPBE-D3": -0.92, "HSE06-D3": -1.38, "ωB97M-V": -1.31}, {"member": "amorphous HfO₂ with 6.7 OH per nm²", "note": "0.8 per nm²; In bonded to the surface's O at 2.35 Å; its class is unchecked against measurements", "r²SCAN+rVV10": -1.22, "rev-vdW-DF2": -0.93, "RPBE-D3": -0.98, "HSE06-D3": -1.34, "ωB97M-V": -1.24}], "agreement": {"margin": 0.05, "all methods": {"on_each_member's_sign": {"agree": 3, "disagree": 0}, "on_each_pair's_order": {"agree": 2, "disagree": 1}}, "rev-vdW-DF2 against r²SCAN+rVV10": {"on_each_member's_sign": {"agree": 3, "disagree": 0}, "on_each_pair's_order": {"agree": 2, "disagree": 0, "too_close_to_tell": 1}, "mean_difference": 0.39, "mean_absolute_difference_as_percent_of_the_mean_size": 26.7, "mean_absolute_difference_in_changes_between_members_as_percent_of_their_mean_size": 36.9}, "RPBE-D3 against r²SCAN+rVV10": {"on_each_member's_sign": {"agree": 3, "disagree": 0}, "on_each_pair's_order": {"agree": 2, "disagree": 1}, "mean_difference": 0.447, "mean_absolute_difference_as_percent_of_the_mean_size": 30.5, "mean_absolute_difference_in_changes_between_members_as_percent_of_their_mean_size": 73.8}, "HSE06-D3 against r²SCAN+rVV10": {"on_each_member's_sign": {"agree": 3, "disagree": 0}, "on_each_pair's_order": {"agree": 2, "disagree": 0, "too_close_to_tell": 1}, "mean_difference": -0.0667, "mean_absolute_difference_as_percent_of_the_mean_size": 4.6, "mean_absolute_difference_in_changes_between_members_as_percent_of_their_mean_size": 18.5}, "ωB97M-V against r²SCAN+rVV10": {"on_each_member's_sign": {"agree": 3, "disagree": 0}, "on_each_pair's_order": {"agree": 3, "disagree": 0}, "mean_difference": -0.0133, "mean_absolute_difference_as_percent_of_the_mean_size": 0.9, "mean_absolute_difference_in_changes_between_members_as_percent_of_their_mean_size": 1.5}}}]}